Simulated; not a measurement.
{"formula": "LaGdZr2O7", "space_group": "Imma", "property": "band gap", "method": {"name": "HSE06, without phonons or spin–orbit coupling", "program": "dft", "known_error": "In our tests on crystals other than halides to which it gave 4 to 6 eV, HSE06 missed 14 measured band gaps by 0.4 eV on average, nearly always too narrow, and 28 edges of absorption by as much, either way."}, "notes": ["HSE06 with spin–orbit coupling isn't set up here for magnets.", "Coordinates of k are in the reciprocal axes of the conventional cell.", "The remaining notes are on the crystal's structure and ground state.", "r²SCAN can choose the wrong magnetic order, or give one to a crystal that really has none."], "values": {"band_gap_eV": 5.09, "gap_type": "indirect", "valence_top_at": "zone-boundary point k = (0, 0, 1)", "conduction_bottom_at": "Γ", "least_direct_gap_eV": 5.13, "least_direct_gap_at": "Γ", "band_gap_with_spin_orbit_eV": null}, "structure": {"cell": {"a": 7.564, "b": 7.556, "c": 10.703}, "sites": [["La", "4a", 0, 0, 0], ["Gd", "4c", 0.25, 0.25, 0.25], ["Zr", "4b", 0, 0, 0.5], ["Zr", "4d", 0.25, 0.25, 0.75], ["O", "4e", 0, 0.25, 0.1337], ["O", "4e", 0, 0.25, 0.4158], ["O", "4e", 0, 0.25, 0.8339], ["O", "16j", 0.2082, 0.0387, 0.6265]], "relaxed_in": "r²SCAN", "starting_structure": "a guess, made by putting other elements into another crystal's structure, and relaxing or resizing it with learned potentials"}, "ground_state": {"method": "r²SCAN", "program": "dft", "energy_above_hull_meV_per_atom": 12, "band_gap_eV": 4.06, "magnetic_order": "antiferromagnetic"}, "run_times": {"this_property": ["HSE06 single point with band energies (22 atoms, 16 k-points, bands at 2 k-points, spin-polarised): 38 s on 16 vCPUs (Intel Xeon)."]}}